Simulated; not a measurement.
{"formula": "Zr3Mn", "space_group": "Immm", "property": "plasma frequency and Fermi velocity", "method": {"name": "r²SCAN", "program": "The DFT code and BoltzTraP2 26.3.1", "known_error": "In our tests on 28 metals, its plasma frequencies missed the measured ones by 13% in the median and were mostly too high, most of all in the magnets Fe and FeSn, at 1.7 and 2.6 times the measured."}, "notes": ["BoltzTraP2 interpolated the bands from 512 irreducible k-points. The sums over the Fermi surface are at 300 K, without spin–orbit coupling. The plasma frequency is Drude's, unscreened. All electrons are taken to have one mean free path λ, which isn't calculated. Correlations that make electrons heavier are left out.", "These are the figures of the magnetic order that is given, and can change much with that order.", "The remaining notes are on the crystal's structure and ground state.", "r²SCAN can give a metal moments that are too large, or that the real one lacks, and can choose the wrong order."], "caution": "The crystal's structure or ground state is in some doubt; see the notes after the results.", "values": {"plasma_frequency_eV": 2.95, "rms_fermi_velocity_1e5_m_per_s": 2.73, "resistivity_times_mean_free_path_1e-16_ohm_m2": 16.9, "lowest_plasma_frequency_eV": 2.49, "highest_plasma_frequency_eV": 3.22, "resistivity_times_mean_free_path_along_best_axis_1e-16_ohm_m2": 13.8, "resistivity_times_mean_free_path_along_worst_axis_1e-16_ohm_m2": 23.4}, "structure": {"cell": {"a": 4.271, "b": 4.402, "c": 9.102}, "sites": [["Zr", "2a", 0, 0, 0], ["Zr", "4j", 0.5, 0, 0.2552], ["Mn", "2c", 0.5, 0.5, 0]], "relaxed_in": "r²SCAN", "starting_structure": "a guess, made by putting other elements into a known structure and scaling its cell"}, "ground_state": {"method": "r²SCAN", "program": "dft", "energy_above_hull_meV_per_atom": 107, "magnetic_order": "antiferromagnetic"}, "notes_on_the_results": {"notes": ["The plasma frequency is 3.22 eV along a, 3.10 along b and 2.49 along c, with a root mean square of 2.95. On their own k-mesh, these sums have 0.96 states per eV and atom at the Fermi level.", "The resistivity times λ is 13.8 × 10⁻¹⁶ Ω m² along a, 16.0 along b and 23.4 along c, with a harmonic mean of 16.9.", "The remaining notes are on the crystal's structure and ground state.", "The crystal's relaxation moved far from the starting structure.", "Another structure of this formula, one built by analogy with a form of Zr₃Fe, in space group Cmcm, lies 29 meV per atom below the crystal.", "Against the structure on which the magnetic orders were first compared, the lowest one's relaxation strains the crystal by up to 15.5% and shifts atoms by up to 0.09 Å."]}, "run_times": {"this_property": ["r²SCAN single point with band energies, 5 runs (8 atoms, 512 k-points, spin-polarised): from 12 s (bands at 216 k-points) to 33 s (bands at 512 k-points) on 16 vCPUs, summing to 1.8 min.", "BoltzTraP2, band interpolation and Boltzmann transport, 3 runs (8 atoms, 20 bands): from 4 s (92 irreducible k-points) to 7 s (512 irreducible k-points) on 4 vCPUs (AMD EPYC), summing to 15 s.", "Together these used 29 vCPU-minutes."]}}